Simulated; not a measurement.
{"formula": "Mn2Rh4GaGe", "space_group": "R-3m", "property": "plasma frequency and Fermi velocity", "method": {"name": "r²SCAN", "program": "The DFT code and BoltzTraP2 26.3.1", "known_error": "In our tests on 28 metals, its plasma frequencies missed the measured ones by 13% in the median and were mostly too high, most of all in the magnets Fe and FeSn, at 1.7 and 2.6 times the measured."}, "notes": ["BoltzTraP2 interpolated the bands from 213 irreducible k-points. The sums over the Fermi surface are at 300 K, without spin–orbit coupling. The plasma frequency is Drude's, unscreened. All electrons are taken to have one mean free path λ, which isn't calculated. Correlations that make electrons heavier are left out.", "These are the figures of the magnetic order that is given, and can change much with that order.", "The remaining notes are on the crystal's structure and ground state.", "r²SCAN can give a metal moments that are too large, or that the real one lacks, and can choose the wrong order."], "structure": {"cell": {"a": 4.261, "c": 20.856}, "sites": [["Mn", "6c", 0, 0, 0.2515], ["Rh", "6c", 0, 0, 0.1261], ["Rh", "6c", 0, 0, 0.3764], ["Ga", "3a", 0, 0, 0], ["Ge", "3b", 0, 0, 0.5]], "relaxed_in": "r²SCAN", "starting_structure": "a guess, made by putting other elements into another crystal's structure, and relaxing or resizing it with learned potentials"}, "values": {"plasma_frequency_eV": 4.2, "rms_fermi_velocity_1e5_m_per_s": 8.32, "resistivity_times_mean_free_path_1e-16_ohm_m2": 23.5, "lowest_plasma_frequency_eV": 4.17, "highest_plasma_frequency_eV": 4.21, "resistivity_times_mean_free_path_along_best_axis_1e-16_ohm_m2": 23.2, "resistivity_times_mean_free_path_along_worst_axis_1e-16_ohm_m2": 24.2, "spin_polarisation_of_current_percent": 60}, "ground_state": {"method": "r²SCAN", "program": "dft", "energy_above_hull_meV_per_atom": 0, "magnetic_order": "ferromagnetic"}, "notes_on_the_results": {"notes": ["The plasma frequency is 4.21 eV in the ab plane and 4.17 along c, with a root mean square of 4.20.", "The resistivity times λ is 23.2 × 10⁻¹⁶ Ω m² in the ab plane and 24.2 along c, with a harmonic mean of 23.5.", "The mean plasma frequency is 3.76 eV for the majority spin and 1.87 eV for the minority spin, which add in squares. In these sums the two spins have 0.10 and 0.04 states per eV and atom, with root-mean-square velocities of 8.68 and 7.22 × 10⁵ m/s. With one relaxation time, the current's spin polarisation is 60%, in favour of the majority spin."]}, "run_times": {"this_property": ["r²SCAN single point with band energies, 3 runs (8 atoms, 864 k-points, spin-polarised): from 15 s (bands at 98 k-points) to 26 s (bands at 320 k-points) on 16 vCPUs (AMD EPYC), summing to 58 s.", "BoltzTraP2, band interpolation and Boltzmann transport, 2 runs (8 atoms): 19 s (10 bands, 98 irreducible k-points) and 25 s (9 bands, 213 irreducible k-points) on 4 vCPUs (AMD EPYC).", "Together these used 18 vCPU-minutes."]}}